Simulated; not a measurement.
{"material": "A free film of non-polar orthorhombic (Pbcn) ZrO2 with (111) faces, 5 layers of cations thick, at +1.5% biaxial strain, bare", "series": ["A free film of non-polar orthorhombic (Pbcn) ZrO2 with (111) faces, 5 layers of cations thick, bare. What changes is the strain.", "A free film of ZrO2 with faces that come from the fluorite cube's {111}, 5 layers of cations thick, at +1.5% biaxial strain, bare. What changes is the phase and its face.", "A free film of a compound in the phase non-polar orthorhombic (Pbcn) with (111) faces, 5 layers of cations thick, at +1.5% biaxial strain, bare. What changes is the compound."], "method": "Plane-wave PAW r²SCAN+rVV10 in VASP 6.6.1, with static nuclei, on structures that the learned potential PET-MAD proposed.", "no_result": "Under this strain the crystal itself leaves its phase in r²SCAN+rVV10: an atom moves by 0.6 Å.", "run_times": ["a crystal's r²SCAN+rVV10 relaxation in VASP, with steps from PET-MAD, 2 runs (12 atoms): 714 to 835 s each on 16 vCPUs (AMD EPYC, Intel Xeon).", "a crystal's r²SCAN+rVV10 relaxation in VASP, with steps from PET-MAD (12 atoms): 6,305 s on 8 vCPUs (AMD EPYC)."]}